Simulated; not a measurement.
{"material": "Pnma CaH₂(001) on Imma NiFe₂O₄(011) [spinel (111)]", "family": "junctions of semiconductors and insulators", "design": {"substrate": "NiFe2O4", "film": "CaH2", "fit": 1}, "method": "One abrupt interface between two stoichiometric slabs in vacuum, at 0 K, with the film strained to the substrate. Indices are on the axes of each space group's standard setting. Each crystal was relaxed beforehand in r²SCAN+rVV10 in VASP. The learned potential PET-MAD ranked its faces and endings, and with D3 chose the arrangement, and but for magnetic metals and some other magnets set the film's thinning and inner displacements and each slab's far face, which DFT holds as they are. r²SCAN+rVV10 in our DFT code (PAW, 480 eV, dipole correction) relaxed up to 6 Å on each side of the interface, and the same atoms of each slab alone, for up to three pairs of endings. The values are those of the pair with the highest work of separation less the cost of its two cuts, which is the potential's less what the bare slabs gain in DFT. Band edges are those of the unstrained bulk crystals in HSE06, plus any spin–orbit shift from r²SCAN in VASP, lined up by the atoms' potentials in each slab's middle, and followed to the interface along any field there.", "check_against_measurements": {"summary": "The valence offsets were compared with published measurements on 103 pairs, whatever face was measured, and the conduction offsets on 40, many of them derived from measured gaps. They were 0.91 and 0.93 eV off (root mean square). Half of the valence offsets were within 0.38 eV, but 19 missed by over 1 eV, and the worst by 3.9 eV. Sorted afterwards, those with a face that is said to be made neutral by a partly filled plane, or with a warning of a field, did no better than predicting no change, and those with a gap of over 6 eV were about 1.2 eV off. The work and the dipole are unchecked. About a fifth of the library was added after this comparison: most of its magnets, ordered alloys and semimetals, every crystal of over 24 atoms, and those with Pr, Nd or a noble gas.", "properties": {"valence offset": {"bar": "missed, with a mean error in a change of 0.92 eV, against a bar of 0.35 and 1.76 for predicting no change", "least_change_taken_as_resolved": "0.95 eV"}, "conduction offset": {"bar": "missed, with a mean error in a change of 0.70 eV, against a bar of 0.35 and 1.42 for predicting no change", "least_change_taken_as_resolved": "0.95 eV"}}}, "warnings": ["HSE06 can miss a magnet's gap by over 1 eV. It makes those of iron(III)'s and chromium(III)'s oxides too wide, and those of manganese(II)'s compounds too narrow.", "NiFe₂O₄ is an ordered cell, which stands for a crystal whose mixed atoms are usually disordered.", "Nothing tests how far the two crystals would react in time, or whether this interface could be grown. Other faces, endings or oxygen contents can give very different values."], "caution": "Some of these results are doubtful; see the notes after them.", "substrate": {"formula": "NiFe2O4", "space_group": "Imma", "lattice_lengths_A": [5.864, 5.865, 8.24], "face": "(011)", "cells_in_the_ending": 2, "outer_planes_before_relaxing": "O₄, Fe₂ at 0.6 Å, Ni₂ at 1.2 Å, Fe₂ at 1.9 Å", "on_the_relaxed_bare_face": "each element's outermost atom lies at a depth of 0.0 Å for O, 0.4 Å for Fe and 0.5 Å for Ni", "hse06_gap_eV": 2.51, "r2scan_rvv10_gap_without_spin_orbit_coupling_eV": 0.65, "spin_orbit_coupling_included": false, "bare_ionisation_energy_eV": 7.02, "bare_electron_affinity_eV": 4.5}, "film": {"formula": "CaH2", "space_group": "Pnma", "lattice_lengths_A": [5.885, 3.543, 6.763], "face": "(001)", "cells_in_the_ending": 1, "outer_planes_before_relaxing": "H, CaH at 0.6 Å, CaH at 1.8 Å, H at 2.4 Å", "on_the_relaxed_bare_face": "each element's outermost atom lies at a depth of 0.0 Å for H and 0.5 Å for Ca", "note": "The lattice lengths are the unstrained crystal's, and the bare levels the strained film's.", "hse06_gap_eV": 4.13, "r2scan_rvv10_gap_without_spin_orbit_coupling_eV": 3.54, "spin_orbit_coupling_included": false, "bare_ionisation_energy_eV": 5.07, "bare_electron_affinity_eV": 0.94}, "fit": "3 cells of CaH₂(001) on 2 of NiFe₂O₄(011), with [100] along [1-11], in 59.3 Å² and 248 atoms; the film is strained by −0.7% and −4.5% in the plane and +1.5% along its normal", "values": {"valence_offset_eV": 0.13, "conduction_offset_eV": 1.74, "work_of_separation_J_per_m2": 2.25, "shortest_distance_across_A": 0.99, "interface_dipole_eV": -1.82, "alignment": "between types I and II, as the two valence edges are nearly level"}, "standard_errors": {}, "definitions": {"valence_offset_eV": "The film's valence edge less the substrate's.", "conduction_offset_eV": "The film's conduction edge less the substrate's.", "work_of_separation_J_per_m2": "The energy to part the interface into two relaxed slabs, with the film still strained.", "shortest_distance_across_A": "The shortest distance between an atom of the substrate and one of the film.", "interface_dipole_eV": "How far joining raises the film's levels against the substrate's, from where a common vacuum level puts them."}, "search": ["the learned potential PET-MAD, with D3's dispersion, relaxed 48 placings of 3 pairs of endings, and has a work of separation of 1.63 J/m² for this one", "NiFe₂O₄(011) is made neutral by a partly filled outer plane, and ends, before relaxing and in 2 cells of its face, in O₄, Fe₂ at 0.6 Å, Ni₂ at 1.2 Å, Fe₂ at 1.9 Å", "CaH₂ ends, before relaxing and in one cell of its face, in H, CaH at 0.6 Å, CaH at 1.8 Å, H at 2.4 Å", "NiFe₂O₄'s indices are on its ordered cell's axes, and its (011) is the (111) face of its parent spinel", "the potential has no spin, and was given Mg in place of Ni and Ga in place of Fe"], "other_endings": ["in the same DFT with NiFe₂O₄ ending in O₄, Fe₂ at 0.6 Å, Ni₂ at 1.2 Å, Fe₂ at 1.8 Å, which ranks 0.61 J/m² behind: valence offset +0.98 eV, conduction offset +2.59 eV, dipole −1.48 eV and work of separation 1.58 J/m², with a bare ionisation energy of 7.53 eV for NiFe₂O₄ and H–Fe nearest across (its joined cell's furthest atom, of H, moved 2.05 Å; less sure, for a rearranged joined cell and the start of a reaction or of mixing)", "in the same DFT with NiFe₂O₄ ending in O₄, Ni₂Fe₄ at 1.1 Å, O₈ at 2.3 Å, Fe₂ at 2.9 Å, which ranks 0.98 J/m² behind: valence offset +0.31 eV, conduction offset +1.93 eV, dipole −2.60 eV and work of separation 1.32 J/m², with a bare ionisation energy of 7.98 eV for NiFe₂O₄ and H–Ni nearest across (its joined cell's furthest atom, of H, moved 1.66 Å; less sure, for a rearranged joined cell, a rearranged bare slab and the start of a reaction or of mixing)"], "bonding": "shortest distance across 0.99 Å (H–O, the film's atom first); contacts within 1.17 times their covalent radii and 0.7 Å of both atoms' shortest: H–O 1.7 per nm² at 0.99 Å, H–Ni 1.7 per nm² at 1.63 Å, H–Fe 3.4 per nm² at 1.65–1.74 Å, Ca–O 10.1 per nm² at 2.19–2.48 Å, Ca–Ni 1.7 per nm² at 2.88 Å", "magnetism": ["bulk NiFe₂O₄ is ferrimagnetic, with 1.5 µB on Ni, 4.0 µB on Fe and 3.8 µB on Fe (opposed) and 2.0 µB for each formula unit, which came lowest from 7 collinear starts in VASP's r²SCAN before it was relaxed, by 57 meV for each magnetic atom; longer and non-collinear orders weren't tried, and the real crystal's may differ", "in our DFT code's spheres, which differ from VASP's, its magnetic atoms nearest the interface have 1.4 to 1.5 µB on Ni and 2.8 to 3.6 µB on Fe, against 1.5 µB on Ni and 3.6 µB on Fe at the bare face; inside the slab they have 1.6 µB on Ni and 3.5 to 3.8 µB on Fe", "with spins started as in the bulk, the joined cell has 42.0 µB, and its parts 40.0"], "moments_of_the_structures_atoms_bohr_magnetons": [0.37, 0.37, 0.4, 0.4, 1.6, 3.65, 3.68, 1.6, 3.65, 3.67, 0.03, 0.03, 0.12, 0.12, 0.08, 0.08, 0.09, 0.08, -3.51, -3.51, 1.59, 1.59, -3.45, -3.45, 0.07, 0.06, 0.07, 0.06, 0.13, 0.13, 0.1, 0.1, 1.56, 3.77, 3.77, 1.56, 3.77, 3.77, 0.11, 0.11, 0.1, 0.1, 0.04, 0.04, 0.04, 0.04, -3.52, -3.52, 1.55, 1.55, -3.53, -3.53, 0.04, 0.04, 0.04, 0.04, 0.11, 0.11, 0.1, 0.1, 1.55, 3.8, 3.81, 1.55, 3.8, 3.81, 0.1, 0.1, 0.1, 0.1, 0.04, 0.04, 0.04, 0.04, -3.53, -3.53, 1.55, 1.55, -3.53, -3.53, 0.04, 0.04, 0.04, 0.04, 0.11, 0.11, 0.11, 0.11, 1.55, 3.81, 3.81, 1.55, 3.81, 3.81, 0.11, 0.1, 0.11, 0.1, 0.04, 0.04, 0.04, 0.04, -3.52, -3.53, 1.56, 1.55, -3.52, -3.52, 0.05, 0.04, 0.03, 0.04, 0.1, 0.11, 0.1, 0.1, 1.55, 3.79, 3.78, 1.57, 3.8, 3.8, 0.13, 0.14, 0.12, 0.09, 0.02, 0.09, 0.11, 0.09, -3.1, -3.49, 1.36, 1.47, -3.6, -2.77, -0.04, -0.22, -0.14, -0.15, -0.0, -0.0, 0.0, 0.0, 0.0, 0.0, 0.0, -0.0, -0.0, -0.0, 0.0, 0.0, -0.0, -0.0, -0.0, 0.0, 0.0, -0.0, -0.0, -0.0, 0.0, 0.0, 0.0, -0.0, 0.0, -0.0, 0.0, -0.0, -0.0, -0.0, -0.0, 0.0, -0.0, 0.0, -0.0, 0.0, 0.0, 0.0, 0.0, 0.0, -0.0, -0.0, -0.0, -0.0, 0.0, -0.0, -0.0, -0.0, -0.0, 0.0, -0.0, -0.0, -0.0, -0.0, -0.0, 0.0, -0.0, 0.0, -0.0, 0.0, 0.0, -0.0, 0.0, 0.0, -0.0, -0.0, -0.0, 0.0, -0.0, 0.0, -0.01, -0.0, -0.0, -0.0, 0.0, 0.0, -0.0, -0.0, -0.0, -0.0, 0.0, 0.0, 0.0, -0.0, -0.0, -0.0, -0.0, -0.0, -0.0, -0.0, -0.0, 0.0, 0.0, 0.0, 0.0, -0.0, -0.0, 0.0, 0.0, -0.0, -0.0, 0.0, -0.0, 0.0, -0.0, 0.0, -0.01, 0.01], "structure": {"cell_A": [[2.904, 5.073, 0.0], [-8.787, 5.073, 0.0], [0.0, 0.0, 57.6]], "symbols": "O O O O Ni Fe Fe Ni Fe Fe O O O O O O O O Fe Fe Ni Ni Fe Fe O O O O O O O O Ni Fe Fe Ni Fe Fe O O O O O O O O Fe Fe Ni Ni Fe Fe O O O O O O O O Ni Fe Fe Ni Fe Fe O O O O O O O O Fe Fe Ni Ni Fe Fe O O O O O O O O Ni Fe Fe Ni Fe Fe O O O O O O O O Fe Fe Ni Ni Fe Fe O O O O O O O O Ni Fe Fe Ni Fe Fe O O O O O O O O Fe Fe Ni Ni Fe Fe O O O O H Ca H H Ca H H Ca H H Ca H H Ca H H Ca H H Ca H H Ca H H Ca H H Ca H H Ca H H Ca H H Ca H H Ca H H Ca H H Ca H H Ca H H Ca H H Ca H H Ca H H Ca H H Ca H H Ca H H Ca H H Ca H H Ca H H Ca H H Ca H H Ca H H Ca H H Ca H H Ca H H Ca H H Ca H H Ca H H Ca H", "substrate_atoms": 140, "positions_from_the_learned_potential_A": [[-0.28, 6.56, 6.64], [-6.12, 6.56, 6.64], [-2.9, 8.42, 6.73], [0.04, 3.34, 6.72], [-4.52, 7.51, 7.63], [-5.95, 4.99, 7.66], [-1.55, 7.5, 7.71], [-1.58, 2.43, 7.63], [-0.11, 4.98, 7.64], [1.39, 2.43, 7.7], [-5.95, 6.74, 9.0], [-0.1, 6.75, 9.0], [-4.47, 4.18, 8.76], [1.37, 4.18, 8.76], [-4.45, 9.25, 8.72], [-2.99, 6.73, 8.75], [-1.51, 4.18, 8.71], [-0.05, 1.66, 8.75], [2.88, 5.03, 9.47], [-2.97, 5.03, 9.47], [-3.05, 8.4, 10.04], [-0.11, 3.32, 10.04], [-0.16, 6.69, 10.81], [-6.0, 6.69, 10.81], [-1.71, 7.56, 11.34], [-6.01, 4.91, 11.34], [1.24, 2.49, 11.34], [-0.17, 4.91, 11.33], [-4.44, 7.59, 11.37], [-1.49, 2.52, 11.37], [-2.99, 5.04, 11.35], [2.85, 5.04, 11.35], [-4.49, 4.18, 12.47], [-3.04, 6.71, 12.47], [-1.57, 4.18, 12.47], [1.36, 4.18, 12.47], [-0.1, 1.64, 12.47], [-4.51, 9.25, 12.47], [-3.06, 8.39, 13.59], [-0.12, 3.32, 13.59], [-1.62, 5.84, 13.62], [-7.47, 5.84, 13.62], [-4.41, 5.85, 13.63], [-3.0, 3.41, 13.63], [1.43, 5.85, 13.63], [-5.94, 8.48, 13.63], [-5.94, 6.73, 14.25], [-0.09, 6.73, 14.25], [-3.02, 5.03, 14.86], [2.83, 5.03, 14.86], [-0.1, 3.33, 15.47], [-3.04, 8.4, 15.47], [-1.62, 4.21, 16.1], [-3.04, 6.65, 16.1], [-4.57, 9.28, 16.1], [-0.1, 1.57, 16.1], [-4.42, 4.22, 16.11], [1.43, 4.22, 16.11], [-0.07, 6.74, 16.13], [-5.92, 6.74, 16.13], [-1.55, 5.88, 17.25], [-3.0, 3.34, 17.25], [1.38, 5.88, 17.25], [-7.39, 5.88, 17.25], [-5.94, 8.42, 17.25], [-4.47, 5.88, 17.25], [-3.02, 5.02, 18.37], [2.82, 5.02, 18.37], [-1.58, 2.47, 18.39], [-4.52, 7.55, 18.39], [-1.47, 7.55, 18.41], [-0.06, 5.12, 18.41], [-7.32, 7.55, 18.41], [-5.9, 5.12, 18.41], [-2.99, 8.43, 19.03], [-0.05, 3.36, 19.03], [-0.08, 6.73, 19.64], [-5.92, 6.73, 19.64], [2.84, 5.04, 20.25], [-3.0, 5.04, 20.25], [1.32, 5.91, 20.88], [-3.0, 3.28, 20.88], [-4.53, 5.91, 20.88], [-5.94, 8.35, 20.88], [-1.47, 5.92, 20.89], [-7.32, 5.92, 20.89], [-0.03, 3.37, 20.91], [-2.97, 8.44, 20.91], [-1.51, 2.51, 22.03], [-0.06, 5.05, 22.03], [1.41, 2.51, 22.03], [-4.45, 7.59, 22.03], [-5.9, 5.05, 22.03], [-1.53, 7.59, 22.03], [-0.08, 6.73, 23.15], [-5.93, 6.73, 23.15], [1.36, 4.18, 23.17], [-4.49, 4.18, 23.17], [-1.43, 4.19, 23.18], [-0.02, 1.75, 23.18], [-4.37, 9.26, 23.18], [-2.96, 6.82, 23.18], [-2.96, 5.06, 23.81], [2.89, 5.06, 23.81], [-0.04, 3.37, 24.42], [-2.98, 8.44, 24.42], [-5.96, 6.7, 25.03], [-0.13, 6.73, 24.99], [1.33, 2.51, 25.66], [-0.09, 5.01, 25.69], [-1.61, 7.58, 25.73], [-5.96, 4.96, 25.69], [-1.51, 2.52, 25.7], [-4.41, 7.61, 25.68], [2.89, 5.07, 25.7], [-2.97, 5.08, 25.72], [1.45, 4.19, 26.82], [-0.01, 1.65, 26.8], [-4.47, 9.25, 26.82], [-4.49, 4.24, 26.85], [-3.06, 6.75, 26.82], [-1.53, 4.22, 26.74], [-0.1, 3.36, 27.77], [-3.0, 8.35, 27.96], [-7.47, 5.81, 27.91], [-1.58, 5.83, 27.98], [-1.35, 0.83, 28.04], [-5.86, 8.52, 27.97], [-4.41, 5.93, 27.99], [-2.92, 3.5, 27.98], [-2.92, 1.7, 28.06], [-5.99, 6.77, 28.62], [-5.7, 9.98, 29.41], [-3.12, 5.09, 29.28], [-2.76, 8.2, 29.88], [-0.26, 3.7, 29.63], [-4.47, 8.82, 30.53], [-6.59, 6.72, 30.33], [-2.73, 6.51, 30.63], [-4.39, 4.25, 30.48], [-6.99, 5.94, 50.96], [-0.31, 0.6, 50.52], [1.49, 3.74, 50.5], [-5.06, 9.32, 49.32], [-6.17, 7.38, 49.17], [0.33, 1.72, 48.63], [1.77, 4.25, 47.67], [-7.61, 4.86, 47.26], [-6.49, 6.82, 46.97], [-0.01, 1.14, 46.0], [1.11, 3.08, 45.69], [-5.38, 8.77, 45.31], [-6.83, 6.24, 44.26], [-0.34, 0.54, 43.87], [1.45, 3.67, 43.56], [-5.05, 9.35, 42.57], [-6.16, 7.41, 42.26], [0.32, 1.71, 41.87], [1.78, 4.25, 40.82], [-7.61, 4.87, 40.44], [-6.5, 6.81, 40.13], [-0.01, 1.14, 39.14], [1.11, 3.08, 38.82], [-5.38, 8.77, 38.44], [-6.83, 6.24, 37.39], [-0.34, 0.54, 37.01], [1.44, 3.67, 36.71], [-5.07, 9.34, 35.83], [-6.13, 7.42, 35.41], [0.4, 1.68, 35.09], [1.85, 4.16, 34.04], [-7.6, 4.93, 33.79], [-6.4, 6.81, 33.29], [0.02, 0.89, 32.17], [1.18, 2.98, 31.97], [1.38, 4.21, 30.04], [-4.06, 4.25, 50.96], [-6.17, 3.98, 50.52], [-4.37, 7.12, 50.5], [-2.13, 7.63, 49.32], [-3.24, 5.69, 49.17], [-5.53, 5.1, 48.63], [-4.08, 7.63, 47.67], [-4.68, 3.17, 47.26], [-3.57, 5.13, 46.97], [-5.86, 4.52, 46.0], [-4.75, 6.46, 45.69], [-2.45, 7.08, 45.31], [-3.9, 4.55, 44.26], [-6.2, 3.92, 43.87], [-4.41, 7.06, 43.56], [-2.12, 7.66, 42.57], [-3.23, 5.72, 42.26], [-5.53, 5.09, 41.87], [-4.08, 7.63, 40.82], [-4.68, 3.18, 40.44], [-3.57, 5.12, 40.13], [-5.86, 4.52, 39.14], [-4.75, 6.46, 38.82], [-2.45, 7.08, 38.44], [-3.9, 4.55, 37.39], [-6.2, 3.92, 37.01], [-4.4, 7.06, 36.73], [-2.1, 7.66, 35.75], [-3.24, 5.74, 35.4], [-5.56, 5.11, 35.12], [-4.06, 7.71, 34.13], [-4.7, 3.2, 33.58], [-3.68, 5.18, 33.3], [-6.08, 4.46, 32.46], [-4.86, 6.2, 31.64], [-6.98, 4.24, 31.3], [-1.13, 2.56, 50.96], [-3.24, 2.29, 50.52], [-1.44, 5.43, 50.5], [0.8, 5.94, 49.32], [-0.31, 4.0, 49.17], [-2.6, 3.41, 48.63], [-1.16, 5.94, 47.67], [-1.76, 1.48, 47.26], [-0.64, 3.43, 46.97], [-2.94, 2.83, 46.0], [-1.82, 4.77, 45.69], [0.48, 5.39, 45.31], [-0.97, 2.86, 44.26], [-3.27, 2.23, 43.87], [-1.48, 5.36, 43.56], [0.81, 5.97, 42.57], [-0.3, 4.03, 42.26], [-2.6, 3.4, 41.87], [-1.15, 5.94, 40.82], [-1.75, 1.49, 40.44], [-0.64, 3.43, 40.13], [-2.94, 2.83, 39.14], [-1.82, 4.77, 38.82], [0.48, 5.39, 38.44], [-0.97, 2.86, 37.39], [-3.27, 2.23, 37.01], [-1.47, 5.35, 36.71], [0.81, 5.96, 35.7], [-0.32, 3.98, 35.37], [-2.64, 3.46, 35.06], [-1.26, 5.92, 34.04], [-1.8, 1.36, 33.46], [-0.65, 3.24, 33.29], [-2.97, 2.78, 32.4], [-1.89, 4.73, 32.09], [0.26, 5.06, 31.93]], "relaxed_positions_A": [[-0.28, 6.56, 6.64], [-6.12, 6.56, 6.64], [-2.9, 8.42, 6.73], [0.04, 3.34, 6.72], [-4.52, 7.51, 7.63], [-5.95, 4.99, 7.66], [-1.55, 7.5, 7.71], [-1.58, 2.43, 7.63], [-0.11, 4.98, 7.64], [1.39, 2.43, 7.7], [-5.95, 6.74, 9.0], [-0.1, 6.75, 9.0], [-4.47, 4.18, 8.76], [1.37, 4.18, 8.76], [-4.45, 9.25, 8.72], [-2.99, 6.73, 8.75], [-1.51, 4.18, 8.71], [-0.05, 1.66, 8.75], [2.88, 5.03, 9.47], [-2.97, 5.03, 9.47], [-3.05, 8.4, 10.04], [-0.11, 3.32, 10.04], [-0.16, 6.69, 10.81], [-6.0, 6.69, 10.81], [-1.71, 7.56, 11.34], [-6.01, 4.91, 11.34], [1.24, 2.49, 11.34], [-0.17, 4.91, 11.33], [-4.44, 7.59, 11.37], [-1.49, 2.52, 11.37], [-2.99, 5.04, 11.35], [2.85, 5.04, 11.35], [-4.49, 4.18, 12.47], [-3.04, 6.71, 12.47], [-1.57, 4.18, 12.47], [1.36, 4.18, 12.47], [-0.1, 1.64, 12.47], [-4.51, 9.25, 12.47], [-3.06, 8.39, 13.59], [-0.12, 3.32, 13.59], [-1.62, 5.84, 13.62], [-7.47, 5.84, 13.62], [-4.41, 5.85, 13.63], [-3.0, 3.41, 13.63], [1.43, 5.85, 13.63], [-5.94, 8.48, 13.63], [-5.94, 6.73, 14.25], [-0.09, 6.73, 14.25], [-3.02, 5.03, 14.86], [2.83, 5.03, 14.86], [-0.1, 3.33, 15.47], [-3.04, 8.4, 15.47], [-1.62, 4.21, 16.1], [-3.04, 6.65, 16.1], [-4.57, 9.28, 16.1], [-0.1, 1.57, 16.1], [-4.42, 4.22, 16.11], [1.43, 4.22, 16.11], [-0.07, 6.74, 16.13], [-5.92, 6.74, 16.13], [-1.55, 5.88, 17.25], [-3.0, 3.34, 17.25], [1.38, 5.88, 17.25], [-7.39, 5.88, 17.25], [-5.94, 8.42, 17.25], [-4.47, 5.88, 17.25], [-3.02, 5.02, 18.37], [2.82, 5.02, 18.37], [-1.58, 2.47, 18.39], [-4.52, 7.55, 18.39], [-1.47, 7.55, 18.41], [-0.06, 5.12, 18.41], [-7.32, 7.55, 18.41], [-5.9, 5.12, 18.41], [-2.99, 8.43, 19.03], [-0.05, 3.36, 19.03], [-0.08, 6.73, 19.64], [-5.92, 6.73, 19.64], [2.84, 5.04, 20.25], [-3.0, 5.04, 20.25], [1.32, 5.91, 20.88], [-3.0, 3.28, 20.88], [-4.53, 5.91, 20.88], [-5.94, 8.35, 20.88], [-1.47, 5.92, 20.89], [-7.32, 5.92, 20.89], [-0.03, 3.37, 20.91], [-2.97, 8.44, 20.91], [-1.51, 2.51, 22.03], [-0.06, 5.05, 22.03], [1.41, 2.51, 22.03], [-4.45, 7.59, 22.03], [-5.9, 5.05, 22.03], [-1.53, 7.59, 22.03], [-0.08, 6.73, 23.15], [-5.93, 6.73, 23.15], [1.36, 4.18, 23.17], [-4.49, 4.18, 23.17], [-1.43, 4.19, 23.18], [-0.02, 1.75, 23.18], [-4.37, 9.26, 23.18], [-2.96, 6.82, 23.18], [-2.96, 5.06, 23.81], [2.89, 5.06, 23.81], [-0.04, 3.37, 24.42], [-2.98, 8.44, 24.42], [-5.89, 6.73, 25.02], [-0.08, 6.75, 25.03], [1.37, 2.53, 25.63], [-0.05, 5.0, 25.65], [-1.58, 7.64, 25.68], [-5.89, 4.98, 25.66], [-1.44, 2.54, 25.69], [-4.37, 7.63, 25.68], [2.94, 5.09, 25.68], [-2.94, 5.1, 25.69], [1.49, 4.21, 26.74], [0.02, 1.68, 26.84], [-4.4, 9.27, 26.84], [-4.42, 4.27, 26.84], [-2.98, 6.76, 26.84], [-1.51, 4.22, 26.78], [-0.01, 3.41, 27.87], [-2.93, 8.41, 27.98], [-7.42, 5.82, 27.95], [-1.56, 5.87, 27.99], [-1.34, 0.76, 28.07], [-5.87, 8.52, 27.95], [-4.39, 5.96, 28.03], [-2.91, 3.6, 28.04], [-2.9, 1.77, 28.22], [-5.97, 6.79, 28.65], [-5.74, 9.97, 29.32], [-3.03, 5.21, 29.26], [-2.61, 8.3, 29.87], [0.35, 4.56, 29.29], [-4.39, 8.96, 30.4], [-6.49, 6.81, 30.38], [-2.69, 6.6, 30.69], [-4.19, 4.33, 30.55], [-7.07, 5.93, 50.93], [-0.39, 0.59, 50.48], [1.41, 3.73, 50.46], [-5.14, 9.31, 49.28], [-6.25, 7.38, 49.14], [0.25, 1.71, 48.6], [1.7, 4.24, 47.63], [-7.69, 4.86, 47.22], [-6.57, 6.81, 46.94], [-0.08, 1.13, 45.97], [1.03, 3.07, 45.66], [-5.46, 8.77, 45.27], [-6.91, 6.23, 44.22], [-0.42, 0.53, 43.84], [1.37, 3.67, 43.53], [-5.12, 9.34, 42.54], [-6.24, 7.4, 42.22], [0.25, 1.7, 41.84], [1.7, 4.24, 40.79], [-7.69, 4.86, 40.41], [-6.57, 6.81, 40.09], [-0.08, 1.13, 39.1], [1.03, 3.07, 38.79], [-5.46, 8.77, 38.41], [-6.91, 6.23, 37.35], [-0.42, 0.53, 36.97], [1.36, 3.67, 36.65], [-5.14, 9.33, 35.72], [-6.22, 7.42, 35.35], [0.25, 1.71, 34.98], [1.71, 4.24, 33.88], [-7.67, 4.93, 33.69], [-6.52, 6.82, 33.23], [-0.14, 0.97, 32.19], [1.05, 2.86, 31.79], [1.78, 4.51, 30.29], [-4.14, 4.24, 50.93], [-6.25, 3.97, 50.48], [-4.44, 7.12, 50.46], [-2.21, 7.62, 49.28], [-3.32, 5.69, 49.14], [-5.61, 5.09, 48.6], [-4.16, 7.62, 47.63], [-4.76, 3.17, 47.22], [-3.64, 5.12, 46.94], [-5.94, 4.51, 45.97], [-4.83, 6.45, 45.66], [-2.53, 7.08, 45.27], [-3.98, 4.54, 44.22], [-6.28, 3.92, 43.84], [-4.49, 7.05, 43.53], [-2.19, 7.65, 42.54], [-3.31, 5.71, 42.22], [-5.61, 5.09, 41.84], [-4.16, 7.62, 40.79], [-4.76, 3.17, 40.41], [-3.65, 5.11, 40.09], [-5.94, 4.51, 39.1], [-4.83, 6.45, 38.79], [-2.53, 7.08, 38.41], [-3.98, 4.54, 37.35], [-6.28, 3.92, 36.97], [-4.48, 7.05, 36.66], [-2.18, 7.66, 35.63], [-3.33, 5.7, 35.35], [-5.66, 5.12, 35.05], [-4.16, 7.64, 33.88], [-4.79, 3.12, 33.44], [-3.77, 5.09, 33.29], [-6.08, 4.51, 32.37], [-4.81, 6.33, 31.69], [-6.98, 4.43, 31.16], [-1.21, 2.55, 50.93], [-3.32, 2.28, 50.48], [-1.51, 5.43, 50.46], [0.72, 5.93, 49.28], [-0.39, 3.99, 49.14], [-2.68, 3.4, 48.6], [-1.23, 5.93, 47.63], [-1.83, 1.47, 47.22], [-0.72, 3.43, 46.94], [-3.01, 2.82, 45.97], [-1.9, 4.76, 45.66], [0.4, 5.38, 45.27], [-1.05, 2.85, 44.22], [-3.35, 2.22, 43.84], [-1.56, 5.36, 43.53], [0.73, 5.96, 42.54], [-0.38, 4.02, 42.22], [-2.68, 3.39, 41.84], [-1.23, 5.93, 40.79], [-1.83, 1.48, 40.41], [-0.72, 3.42, 40.09], [-3.01, 2.82, 39.1], [-1.9, 4.76, 38.79], [0.4, 5.38, 38.41], [-1.05, 2.85, 37.35], [-3.35, 2.22, 36.97], [-1.56, 5.35, 36.64], [0.73, 5.95, 35.68], [-0.38, 4.02, 35.33], [-2.65, 3.38, 34.94], [-1.28, 5.87, 33.88], [-1.79, 1.47, 33.6], [-0.69, 3.41, 33.14], [-3.0, 2.58, 32.26], [-2.16, 4.63, 31.94], [-0.57, 4.07, 30.57]], "largest_force_eV_per_A": 0.058}, "notes_on_the_results": {"warnings": ["NiFe₂O₄'s bare levels, and so the dipole, are those of its partly filled plane, and may be far from a real surface's. So may the line-up, where the crystals hardly bond.", "The joined cell has rearranged, moving an atom of O in NiFe₂O₄ by 2.3 Å and an atom of H in CaH₂ by 2.9 Å, and another search could end elsewhere.", "The crystals have begun to react or mix, and the values include that. These atoms have lost at least half of their shortest bonds to their own crystal, and are bonded to the other: 1 O of NiFe₂O₄ (from Ni to Ca) and 1 H of CaH₂ (from Ca to Ni).", "Alone, the slab of NiFe₂O₄ has rearranged, moving an atom of O by 1.8 Å. Its bare levels are that slab's, and the work is measured against it."]}, "run_times": ["structure search with the learned potential PET-MAD and D3 (248 atoms): 968 s on 16 vCPUs (AMD EPYC).", "r²SCAN+rVV10 potentials and edges of a bulk crystal in our DFT code, 2 runs (12 to 14 atoms): 4 to 14 s each on 16 vCPUs (AMD EPYC).", "HSE06 band edges of a bulk crystal in our DFT code, 2 runs (12 to 14 atoms): 5 to 34 s each on 16 vCPUs (AMD EPYC).", "r²SCAN+rVV10 relaxation of a slab in our DFT code, 5 runs (248 atoms): 860 to 3,814 s each on 60 vCPUs (Intel Xeon).", "r²SCAN+rVV10 single point of a slab in our DFT code, 3 runs (248 atoms): 276 to 413 s each on 60 vCPUs (Intel Xeon).", "r²SCAN+rVV10 relaxation of a slab in our DFT code, 4 runs (108 to 140 atoms): 90 to 2,697 s each on 16 vCPUs (Intel Xeon).", "r²SCAN+rVV10 single point of a slab in our DFT code, 4 runs (108 to 140 atoms): 48 to 421 s each on 16 vCPUs (Intel Xeon)."]}